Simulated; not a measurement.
{"series": "Adsorption of single atoms on bare rutile GeO₂(110)", "what_changes": "the element", "about": "These values are gathered from the members' own records, and the series may have further members that aren't given here. A pair of members is compared in the methods that have both. The methods disagree on it if two put it in opposite orders, each by more than any stated margin, and it's otherwise too close to tell if one is within that margin. Signs are counted likewise. A percentage is null where the mean size is within the margin. Agreement between methods doesn't show that they're right.", "quantities": [{"quantity": "adsorption energy, in eV", "methods_and_checks": ["Plane-wave PAW DFT, with one adsorbate in a periodic slab's cell. A learned potential proposed the poses, r²SCAN+rVV10 relaxed the best, and the other functionals took its lowest structure, which they relaxed again on metals and left as it was elsewhere, so another form may be lower in them. Each value is for the lowest structure found in which the adsorbate stays whole, counted from the clean slab and the free adsorbate, and is negative for binding. A member that reacted in every start, or in effect in its lowest structure, is missing. Reactions weren't searched for and no barrier was calculated, so a member with no remark on a lower product may be only metastable too. Members can also differ in their cell, as each one's coverage shows, and unlike surfaces in their slab's thickness and in how fully they're ended."], "members": [{"member": "H", "note": "0.9 per nm²; H bonded to the surface's O at 0.96 Å; on a denser k-mesh than usual; this state may have a partly filled band, so its energy may depend more than usual on the coverage; its class is unchecked against measurements; its own record has a doubt", "r²SCAN+rVV10": -2.6, "rev-vdW-DF2": -2.97, "RPBE-D3": -2.7}, {"member": "N", "note": "0.9 per nm²; N bonded to the surface's O at 1.43 Å; its class is unchecked against measurements", "r²SCAN+rVV10": -1.11, "rev-vdW-DF2": -1.48, "RPBE-D3": -1.28, "HSE06-D3": -1.07, "ωB97M-V": -0.89}, {"member": "O", "note": "0.9 per nm²; O bonded to the surface's Ge at 1.92 Å; its class is unchecked against measurements", "r²SCAN+rVV10": -1.72, "rev-vdW-DF2": -2.14, "RPBE-D3": -1.73, "HSE06-D3": -1.46, "ωB97M-V": -1.56}, {"member": "F", "note": "0.9 per nm²; F bonded to the surface's Ge at 1.73 Å; this state may have a partly filled band, so its energy may depend more than usual on the coverage; its class is unchecked against measurements; its own record has a doubt", "r²SCAN+rVV10": -2.41, "rev-vdW-DF2": -2.67, "RPBE-D3": -2.35, "HSE06-D3": -1.44}, {"member": "Cl", "note": "0.9 per nm²; Cl bonded to the surface's Ge at 2.35 Å; its class is unchecked against measurements", "r²SCAN+rVV10": -1.21, "rev-vdW-DF2": -1.2, "RPBE-D3": -1.03, "HSE06-D3": -0.98, "ωB97M-V": -0.75}], "agreement": {"margin": 0.05, "all methods": {"on_each_member's_sign": {"agree": 5, "disagree": 0}, "on_each_pair's_order": {"agree": 8, "disagree": 1, "too_close_to_tell": 1}}, "rev-vdW-DF2 against r²SCAN+rVV10": {"on_each_member's_sign": {"agree": 5, "disagree": 0}, "on_each_pair's_order": {"agree": 9, "disagree": 1}, "mean_difference": -0.282, "mean_absolute_difference_as_percent_of_the_mean_size": 15.8, "mean_absolute_difference_in_changes_between_members_as_percent_of_their_mean_size": 23.2}, "RPBE-D3 against r²SCAN+rVV10": {"on_each_member's_sign": {"agree": 5, "disagree": 0}, "on_each_pair's_order": {"agree": 9, "disagree": 1}, "mean_difference": -0.008, "mean_absolute_difference_as_percent_of_the_mean_size": 5.7, "mean_absolute_difference_in_changes_between_members_as_percent_of_their_mean_size": 20.6}, "HSE06-D3 against r²SCAN+rVV10": {"on_each_member's_sign": {"agree": 4, "disagree": 0}, "on_each_pair's_order": {"agree": 4, "disagree": 1, "too_close_to_tell": 1}, "mean_difference": 0.375, "mean_absolute_difference_as_percent_of_the_mean_size": 23.3, "mean_absolute_difference_in_changes_between_members_as_percent_of_their_mean_size": 63.9}, "ωB97M-V against r²SCAN+rVV10": {"on_each_member's_sign": {"agree": 3, "disagree": 0}, "on_each_pair's_order": {"agree": 2, "disagree": 1}, "mean_difference": 0.28, "mean_absolute_difference_as_percent_of_the_mean_size": 20.8, "mean_absolute_difference_in_changes_between_members_as_percent_of_their_mean_size": 49.2}}}]}